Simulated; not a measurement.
{"subject": "Segregation of In to the Σ5 (210)[001] symmetric tilt boundary of Cu (fcc)", "series": ["Guests at the Σ5 (210)[001] symmetric tilt boundary of Cu (fcc), in which the guest changes", "In at the grain boundaries of Cu (fcc), in which the boundary changes", "In at the Σ5 (210)[001] symmetric tilt boundary of fcc metals, in which the host changes"], "method": "Plane-wave PAW r²SCAN, at a cutoff of 450 eV, with no spin–orbit coupling, zero-point energy or entropy. The periodic cell has 180 sites and one guest for every 0.86 nm² of the boundary, 8.8 Å from its images. Its size is fixed, and its second boundary, whose atoms are held, is 12.3 Å away. The learned potential PET-MAD proposed forms at the boundary from 20 starts. r²SCAN relaxed 6 of those forms, mostly the likeliest to be lowest. The perfect crystal, in a cell of 108 sites, was searched likewise. The starts had the guest both on sites and in holes, and an atom that it replaces goes to the perfect crystal. A guest beside a vacancy wasn't tried, and a large one may lie lower there. Relaxations ran to 0.015 eV/Å, looser than the program's default, on 4 k-points with a Gaussian smearing of 0.25 eV. Each energy is a single point on 27 k-points, at a smearing of 0.15 eV, with a search for lower electronic states, extrapolated to no smearing. In those the program solves a few k-points and interpolates to the rest, which isn't its default, and the search's trials take a coarser mesh. The other cells' meshes are about as dense. The other methods are such single points on r²SCAN's lowest structures, scaled to their own volume of Cu: PBEsol (360 eV, lengths × 0.9964) and RPBE (360 eV, lengths × 1.0269). Neighbours are an element's atoms up to 1.25 times as far as its nearest. A segregation energy is a form's energy less that of the guest's lowest form in the perfect crystal, so a negative one means that the boundary binds it. Whether the guest would dissolve or precipitate isn't tested.", "known_errors": "In our tests on 14 cases in metals, twice the area moved the lowest segregation energy by 0.04 eV on average (6% of the mean size, and at most 0.20 eV), and the change in the work of separation by 0.05 eV on average (5% of the mean size, and at most 0.39 eV). Harder searches on other potentials found a form over 0.05 eV lower, in the bulk or at the boundary, in none of 40 random cases, and on the faces in 1 of 40.", "lab_check": "This sort missed its lab check, of segregation energies in metals. Differences between guests' enthalpies in one metal were off by 0.43 eV, or 139% of their measured size. The median of three of our higher-energy boundaries stood for a polycrystal. Ours is the lowest site's energy at 0 K, while a measurement is made hot, and averages over many sites.", "clean_boundary": {"method": "r²SCAN", "crystal": "fcc", "sigma": 5, "disorientation_deg": 36.87, "energy_J_m2": 0.999, "excess_volume_A": 0.35, "work_of_separation_J_m2": 2.86, "roomiest_hole_radius_A": 2.02, "roomiest_hole_radius_in_the_bulk_A": 1.79, "repeat_in_coincidence_cells": 1, "found_by": "A search of 1,082 trials on interatomic potentials, ranked by the learned PET-MAD, varied the grains' slide, the boundary's number of atoms and its repeat, at the crystal's composition. r²SCAN relaxed the lowest candidates, and this is the lowest of those that ended soundly, or the simplest that ties with it."}, "in_the_perfect_crystal": [{"form": "in place of Cu", "r²SCAN": {"site_without_the_guest": {"neighbours": "12 Cu at a mean 2.53 Å", "Voronoi_volume_A3": 11.4}, "guest_to_neighbours_A": {"Cu": [2.61, 2.62, 2.62, 2.62, 2.62, 2.62, 2.62, 2.62, 2.62, 2.62, 2.62, 2.62]}, "guest_Voronoi_volume_A3": 12.6, "largest_move_of_the_host_A": 0.09, "guest_Bader_charge_e": 0.42}}], "at_the_boundary": [{"form": "in place of Cu, on the plane (the roomiest site)", "such_places_per_nm2": 7.0, "r²SCAN": {"site_without_the_guest": {"neighbours": "12 Cu at a mean 2.63 Å", "Voronoi_volume_A3": 13.3}, "guest_to_neighbours_A": {"Cu": [2.7, 2.7, 2.7, 2.7, 2.7, 2.7, 2.71, 2.71, 2.73, 2.73, 2.74, 2.74]}, "guest_Voronoi_volume_A3": 14.6, "largest_move_of_the_host_A": 0.14, "guest_Bader_charge_e": 0.45, "segregation_energy_eV": -0.85}}, {"form": "on a site of Cu, whose atom it has pushed into a hole, on the plane", "such_places_per_nm2": 7.0, "r²SCAN": {"site_without_the_guest": {"neighbours": "12 Cu at a mean 2.63 Å", "Voronoi_volume_A3": 13.3}, "guest_to_neighbours_A": {"Cu": [2.66, 2.66, 2.68, 2.71, 2.71, 2.74, 2.74, 2.76, 2.76, 2.8, 2.8, 2.85, 2.86]}, "guest_Voronoi_volume_A3": 14.8, "largest_move_of_the_host_but_for_the_pushed_atom_A": 0.35, "guest_Bader_charge_e": 0.51, "segregation_energy_eV": -0.57}}, {"form": "in place of Cu, 1.7 Å from the plane", "such_places_per_nm2": 13.99, "r²SCAN": {"site_without_the_guest": {"neighbours": "11 Cu at a mean 2.55 Å", "Voronoi_volume_A3": 12.5}, "guest_off_that_site_A": 0.4, "guest_to_neighbours_A": {"Cu": [2.55, 2.55, 2.6, 2.63, 2.64, 2.7, 2.76, 2.76, 2.86, 2.87, 2.99, 3.02]}, "guest_Voronoi_volume_A3": 14.5, "largest_move_of_the_host_A": 0.28, "guest_Bader_charge_e": 0.48, "segregation_energy_eV": -0.56}}, {"form": "in place of Cu, 1.1 Å from the plane", "such_places_per_nm2": 13.99, "r²SCAN": {"site_without_the_guest": {"neighbours": "10 Cu at a mean 2.49 Å", "Voronoi_volume_A3": 11.8}, "guest_to_neighbours_A": {"Cu": [2.39, 2.58, 2.58, 2.58, 2.62, 2.62, 2.64, 2.7, 2.75, 2.76]}, "guest_Voronoi_volume_A3": 14.0, "largest_move_of_the_host_A": 0.31, "guest_Bader_charge_e": 0.37, "segregation_energy_eV": -0.23}}, {"form": "in place of Cu, 2.6 Å from the plane", "such_places_per_nm2": 13.99, "r²SCAN": {"site_without_the_guest": {"neighbours": "12 Cu at a mean 2.53 Å", "Voronoi_volume_A3": 11.5}, "guest_to_neighbours_A": {"Cu": [2.58, 2.59, 2.6, 2.62, 2.63, 2.64, 2.65, 2.65, 2.67, 2.67, 2.68, 2.69]}, "guest_Voronoi_volume_A3": 13.0, "largest_move_of_the_host_A": 0.19, "guest_Bader_charge_e": 0.42, "segregation_energy_eV": -0.14}}, {"form": "in place of Cu, 3.4 Å from the plane (the tightest site)", "such_places_per_nm2": 13.99, "r²SCAN": {"site_without_the_guest": {"neighbours": "12 Cu at a mean 2.53 Å", "Voronoi_volume_A3": 11.4}, "guest_to_neighbours_A": {"Cu": [2.51, 2.59, 2.59, 2.59, 2.61, 2.62, 2.62, 2.62, 2.65, 2.65, 2.71, 2.71]}, "guest_Voronoi_volume_A3": 12.7, "largest_move_of_the_host_A": 0.15, "guest_Bader_charge_e": 0.41, "segregation_energy_eV": 0.02}}], "lowest_form": {"segregation_energy_eV": {"r²SCAN": -0.85, "PBEsol": -0.85, "RPBE": -0.72}, "agreement": "The methods agree on the sign. In r²SCAN, PBEsol and RPBE the boundary binds the guest. They span 0.13 eV, or 15% of the largest."}, "cohesion": {"method": "The cell is parted at the weakest cut that was found for the clean boundary (others may be as weak) by 13 Å of vacuum, with a dipole correction, and relaxed. The change in the work of separation is the guest's energy on the faces less that in its lowest form at the boundary (Rice and Wang's measure), so a positive one strengthens it and a negative one embrittles it. This is ideal brittle parting, with no plasticity, and it matters only as far as the guest gathers there. r²SCAN relaxed 4 of the potential's forms on the faces.", "lab_check": "This sort passed its lab check, of the sign of a guest's effect on cohesion in metals. Most of those measurements are loose, and the size of the change is unchecked.", "with_the_guest_in_its_lowest_form_on_or_just_under_either_face": {"form": "in place of Cu, 0.5 Å beyond the outermost plane of a face", "r²SCAN": {"site_without_the_guest": {"neighbours": "6 Cu at a mean 2.46 Å"}, "guest_off_that_site_A": 0.46, "guest_to_neighbours_A": {"Cu": [2.67, 2.67, 2.7, 2.72, 2.72, 2.84]}, "largest_move_of_the_host_A": 0.05, "guest_Bader_charge_e": 0.32, "change_in_work_function_eV": -0.04, "segregation_energy_eV": -1.35}, "change_in_work_of_separation_eV_per_guest": {"r²SCAN": -0.5, "PBEsol": -0.48, "RPBE": -0.4}, "at_this_coverage": {"r²SCAN": {"J_m2": -0.09, "percent_of_the_clean_work": -3.3}}, "agreement": "The methods agree on the sign. In r²SCAN, PBEsol and RPBE it lowers the work of separation of the boundary. They span 0.10 eV, or 20% of the largest."}, "with_the_guest_left_where_that_cut_finds_it": "the same form"}, "structure": {"about": "The lowest form at the boundary, relaxed in r²SCAN, in Å, from the guest outwards. The boundary is normal to z.", "cell": [[10.727, 0.0, 0.0], [3.576, 7.995, 0.0], [0.0, 0.0, 24.686]], "atoms": "In 0.00 0.00 0.00; Cu -1.86 1.57 -1.15; Cu 1.86 1.58 -1.15; Cu -1.86 1.57 1.16; Cu 1.86 1.58 1.16; Cu 1.83 -0.86 -1.79; Cu 1.84 -0.86 1.79; Cu -1.84 -0.88 1.79; Cu -1.83 -0.88 -1.79; Cu 0.00 0.73 -2.63; Cu 0.00 0.74 2.63; Cu 0.01 -2.48 1.16; Cu 0.00 -2.49 -1.15; Cu 0.00 3.12 -1.68; Cu 0.00 3.12 1.68; Cu -3.58 -0.03 0.00; Cu 3.59 -0.02 0.00; Cu 0.00 -1.65 3.43; Cu 0.00 -1.66 -3.43; Cu 1.81 3.98 0.00; Cu -1.81 3.99 0.00; Cu 3.58 -2.44 1.14; Cu 3.58 -2.45 -1.14; Cu -3.58 -2.47 1.14; Cu -3.58 -2.47 -1.14; Cu -3.60 0.70 -2.60; Cu -3.60 0.70 2.61; Cu 3.61 0.70 -2.60; Cu 3.61 0.70 2.60; Cu -1.80 2.33 -3.43; Cu 1.80 2.33 -3.43; Cu -1.80 2.34 3.43; Cu 1.80 2.34 3.43; Cu 1.80 -3.29 2.60; Cu 1.80 -3.29 -2.59; Cu -1.79 -3.32 2.58; Cu -1.80 -0.08 -4.20; Cu -1.79 -3.32 -2.58; Cu -1.80 -0.07 4.20; Cu 1.80 -0.07 -4.20; Cu 1.80 -0.07 4.20; Cu -3.60 3.15 -1.70; Cu -3.60 3.15 1.70; Cu 3.61 3.14 -1.71; Cu 3.61 3.14 1.71; Cu 0.00 1.52 -5.00; Cu 0.00 1.53 5.00; Cu -3.59 -1.68 -3.42; Cu -3.59 -1.67 3.42; Cu 3.60 -1.66 3.43; Cu 3.60 -1.67 -3.43; Cu -5.35 -0.87 1.69; Cu -5.36 -0.87 -1.69; Cu 5.37 1.54 -1.13; Cu 5.37 1.54 1.14; Cu 0.00 3.90 -4.17; Cu 0.00 3.91 4.17; Cu -1.79 -2.48 4.98; Cu -1.79 -2.48 -4.98; Cu 1.79 -2.47 4.99; Cu 1.79 -2.47 -4.99; Cu 0.00 -0.87 -5.80; Cu 0.00 -0.87 5.80; Cu -3.58 1.52 -5.00; Cu 3.59 1.52 -5.00; Cu -3.58 1.53 5.00; Cu 3.59 1.53 5.00; Cu 5.37 3.99 0.00; Cu -3.57 3.92 -4.18; Cu -3.57 3.92 4.19; Cu 3.58 3.92 -4.18; Cu 3.58 3.93 4.18; Cu 5.37 2.34 -3.43; Cu 5.37 2.34 3.43; Cu -5.36 -0.08 -4.19; Cu -5.36 -0.08 4.19; Cu -5.36 -3.31 2.57; Cu -5.36 -3.31 -2.57; Cu 1.79 3.13 -5.80; Cu -1.79 3.12 -5.81; Cu 1.79 3.13 5.80; Cu -1.79 3.12 5.81; Cu 1.79 0.73 -6.58; Cu -1.79 0.73 -6.58; Cu 1.79 0.73 6.58; Cu -1.79 0.73 6.58; Cu -3.58 -0.88 -5.80; Cu -3.58 -0.87 5.81; Cu 3.58 -0.87 -5.81; Cu 3.58 -0.87 5.81; Cu 0.00 -3.27 -6.57; Cu 0.00 -3.27 6.57; Cu -5.36 -2.49 -4.99; Cu -5.36 -2.49 4.99; Cu 0.00 2.33 -7.39; Cu 0.00 2.33 7.39; Cu -1.79 -1.67 -7.38; Cu -1.79 -1.67 7.38; Cu 1.79 -1.66 -7.39; Cu 1.79 -1.66 7.39; Cu -3.57 -3.27 -6.57; Cu -3.57 -3.28 6.57; Cu 3.58 -3.27 -6.58; Cu 3.58 -3.27 6.58; Cu 0.00 -0.06 -8.20; Cu 0.00 -0.06 8.20; Cu 5.37 3.13 -5.80; Cu 5.37 3.13 5.80; Cu 5.37 0.73 -6.58; Cu 5.37 0.73 6.58; Cu -3.58 2.34 -7.39; Cu 3.58 2.34 -7.39; Cu -3.58 2.34 7.39; Cu 3.58 2.34 7.39; Cu -3.57 -0.06 -8.20; Cu -3.57 -0.06 8.20; Cu 3.58 -0.06 -8.20; Cu 3.58 -0.06 8.20; Cu -1.78 1.52 -8.95; Cu 1.79 1.52 -8.95; Cu -1.78 1.52 8.95; Cu 1.79 1.52 8.95; Cu 1.79 3.93 -8.20; Cu -1.78 3.93 -8.20; Cu 1.79 3.93 8.20; Cu -1.78 3.93 8.20; Cu -5.36 -1.67 -7.39; Cu -5.36 -1.67 7.39; Cu 0.00 -2.48 -8.94; Cu 0.00 -2.48 8.95; Cu -3.57 -2.48 -8.94; Cu -3.57 -2.48 8.95; Cu 3.58 -2.48 -8.94; Cu 3.58 -2.48 8.95; Cu -1.78 -0.84 -9.78; Cu -1.78 -0.84 9.79; Cu 1.79 -0.84 -9.79; Cu 1.79 -0.84 9.79; Cu 0.00 3.16 -9.79; Cu 0.00 3.16 9.79; Cu 5.37 1.52 -8.95; Cu 5.37 1.52 8.95; Cu 5.37 3.94 -8.20; Cu 5.37 3.94 8.20; Cu 0.00 0.73 -10.67; Cu 0.00 0.73 10.67; Cu -3.57 3.16 -9.79; Cu -3.57 3.16 9.79; Cu 3.58 3.16 -9.79; Cu 3.58 3.16 9.79; Cu -5.36 -0.84 -9.79; Cu -5.36 -0.84 9.79; Cu -3.57 0.73 -10.67; Cu -3.57 0.73 10.67; Cu 3.58 0.73 -10.67; Cu 3.58 0.73 10.67; Cu -1.78 -3.27 -10.67; Cu 1.79 -3.27 -10.67; Cu -1.78 -3.27 10.67; Cu 1.79 -3.27 10.67; Cu 0.00 -1.68 -11.21; Cu 0.00 -1.68 11.21; Cu -1.78 2.31 -11.21; Cu 1.79 2.31 -11.21; Cu -1.78 2.31 11.21; Cu 1.79 2.31 11.21; Cu -3.57 -1.68 -11.21; Cu 3.58 -1.68 -11.21; Cu -3.57 -1.68 11.21; Cu 3.58 -1.68 11.21; Cu -5.36 -3.27 -10.67; Cu -5.36 -3.27 10.67; Cu -1.78 -0.14 -12.34; Cu 1.79 -0.14 -12.34; Cu 5.37 2.31 -11.21; Cu 5.37 2.31 11.21; Cu 0.00 3.86 -12.34; Cu -3.57 3.86 -12.34; Cu 3.58 3.86 -12.34; Cu -5.36 -0.14 -12.34"}, "run_times": ["relaxations with the learned potential PET-MAD, which propose the guest's sites, 3 runs (108 to 180 atoms): 94 to 205 s each on 16 vCPUs (AMD EPYC, Intel Xeon).", "r²SCAN relaxation, 5 runs (108 to 180 atoms): 95 to 339 s each on 8 vCPUs (AMD EPYC, Intel Xeon).", "r²SCAN single point, with a search for lower electronic states, in the DFT code, 8 runs (108 to 181 atoms): 354 to 1,602 s each on 16 vCPUs (AMD EPYC, Intel Xeon).", "PBEsol stresses of the perfect crystal, for its lattice, in the DFT code (1 atoms): 4 s on 16 vCPUs (AMD EPYC).", "PBEsol single point, with a search for lower electronic states, in the DFT code, 2 runs (108 atoms): 319 to 676 s each on 8 vCPUs (AMD EPYC, Intel Xeon).", "RPBE stresses of the perfect crystal, for its lattice, in the DFT code (1 atoms): 5 s on 16 vCPUs (AMD EPYC).", "RPBE single point, with a search for lower electronic states, in the DFT code, 2 runs (108 atoms): 466 to 721 s each on 8 vCPUs (AMD EPYC, Intel Xeon).", "r²SCAN relaxation, 12 runs (180 to 181 atoms): 126 to 846 s each on 16 vCPUs (AMD EPYC, Intel Xeon).", "r²SCAN single point, with a search for lower electronic states, in the DFT code (180 atoms): 73 s on one H200.", "PBEsol single point, with a search for lower electronic states, in the DFT code, 2 runs (180 atoms): 823 to 1,451 s each on 16 vCPUs (AMD EPYC, Intel Xeon).", "PBEsol single point, with a search for lower electronic states, in the DFT code (180 atoms): 28 s on one H200.", "RPBE single point, with a search for lower electronic states, in the DFT code, 2 runs (180 atoms): 585 to 1,026 s each on 16 vCPUs (AMD EPYC, Intel Xeon).", "RPBE single point, with a search for lower electronic states, in the DFT code, 2 runs (180 atoms): 31 to 37 s each on one H100.", "r²SCAN relaxation (180 atoms): 21 s on one H200.", "r²SCAN single point, with a search for lower electronic states, in the DFT code (180 atoms): 94 s on one H100.", "r²SCAN single point, with a search for lower electronic states, in the DFT code, 2 runs (180 to 181 atoms): 1,075 to 2,267 s each on 32 vCPUs (AMD EPYC, Intel Xeon).", "PBEsol single point, with a search for lower electronic states, in the DFT code (180 atoms): 47 s on one H100."]}